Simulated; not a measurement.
{"formula": "Rb6ZnS4", "space_group": "P6_3mc", "property": "Bader charges", "method": {"name": "r²SCAN+rVV10, with Bader's analysis of the density", "program": "our DFT code", "known_error": "In our tests on over 100 crystals, our DFT code's and VASP's mean charges of an element differed by 0.01 e in the median, and by about 0.3 e at most, in perchlorates, where our DFT code's match a calculation with all the electrons."}, "notes": ["A Bader charge is not an oxidation state: in a salt it's usually smaller, and in an alloy it also counts how the atoms share the space.", "Our own script averages the atoms' charges, and gives any maximum of the density on a bond between two like atoms of a non-metal or metalloid to those atoms.", "The remaining notes are on the crystal's structure and ground state.", "The gap in r²SCAN+rVV10 is typically 20 to 30% too narrow, by our tests."], "values": {"mean_charges_e": {"Rb": 0.77, "Zn": 0.87, "S": -1.38}, "mean_basin_volumes_Å3": {"Rb": 28.5, "Zn": 13.7, "S": 37.9}}, "structure": {"cell": {"a": 10.103, "c": 7.899}, "sites": [["Rb", "6c", 0.1466, 0.8534, 0], ["Rb", "6c", 0.472, 0.528, 0.3168], ["Zn", "2b", "1/3", "2/3", 0.7036], ["S", "2b", "1/3", "2/3", 0.01], ["S", "6c", 0.2015, 0.7985, 0.6089]], "relaxed_in": "r²SCAN+rVV10", "starting_structure": "a guess, made by putting other elements into another crystal's structure, and relaxing or resizing it with learned potentials"}, "ground_state": {"method": "r²SCAN+rVV10", "program": "our DFT code", "energy_above_hull_meV_per_atom": 0, "magnetic_order": "none"}, "notes_on_the_results": {"notes": ["The basins leave out 4% of the cell, where the density is under 0.001 electrons per bohr³."]}, "run_times": {"this_property": ["Our DFT code, r²SCAN+rVV10 single point with Bader charges (22 atoms, 80 k-points): 23 s on 16 vCPUs (Intel Xeon)."]}}